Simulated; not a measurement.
{"material": "amorphous Sb₂₂Ge₁₀Se₆₈", "family": "chalcogenide glasses", "design": {"Ge": 10, "As": 0, "Sb": 22, "Si": 0, "Ga": 0, "chalcogens": {"Se": 100}}, "nominal_atomic_percent": {"Sb": 22, "Ge": 10, "Se": 68.0}, "method": "One small cell of this glass. Two learned potentials were used, both NEPs fitted to r²SCAN-D3. The second is the first, fitted further with 1,739 structures of Sb with S, Se or Te. The second quenched this cell from the melt, at the density of its own larger glasses. The first's quench, which is also among the runs, only gave the glass's own record its density. r²SCAN-D3 in the DFT code relaxed the atoms without spin, with the volume held, and HSE06 was run on the result. A gap lies between a cell's highest filled and lowest empty levels at Γ. The gap without tail states leaves about four orbitals per hundred atoms out of each band. The formation energy is from the elements' crystals, with no correction. The quench is many orders of magnitude faster than any real melt's, and the glass has no hydrogen or pores, so a deposited film may be denser or lighter. This composition may crystallise or unmix when it is really melted. The potentials' structures are approximate, which can leave the gaps a little too narrow, and the second's haven't been compared with measurements.", "check_against_measurements": "None of these values has been checked against measurements.", "atoms_in_the_cell": {"Ge": 8, "Sb": 18, "Se": 55}, "shows_crystalline_order": false, "formation_energy_ev_per_atom": -0.159, "r2scan_gap_ev": null, "r2scan_gap_without_tail_states_ev": 1.722, "hse06_gap_ev": null, "hse06_gap_without_tail_states_ev": 2.226, "relaxation": {"converged": true, "largest_force_left_ev_per_angstrom": 0.037}, "structure_from_the_learned_potential": {"cubic_cell_side_angstrom": 13.657, "positions_angstrom": {"Ge": [[7.627, 2.389, 10.39], [3.183, 3.997, 4.887], [3.111, 11.405, 10.158], [2.259, 1.728, 2.953], [12.409, 7.71, 5.786], [10.279, 3.567, 12.618], [9.487, 1.067, 5.493], [8.527, 9.419, 9.482]], "Sb": [[1.273, 13.339, 7.829], [6.075, 13.099, 6.181], [4.396, 9.239, 1.432], [4.206, 0.15, 12.213], [9.343, 6.75, 1.194], [7.334, 3.741, 1.58], [13.154, 4.201, 10.626], [8.24, 12.246, 12.537], [6.243, 8.652, 11.803], [1.359, 6.96, 0.223], [4.483, 6.499, 6.718], [11.138, 11.818, 3.518], [11.643, 1.277, 8.63], [1.364, 13.087, 0.719], [7.97, 9.922, 5.017], [1.924, 9.565, 5.596], [9.015, 6.276, 7.087], [4.539, 3.15, 9.191]], "Se": [[3.939, 7.087, 0.059], [11.27, 5.539, 13.513], [12.599, 8.241, 2.446], [12.243, 2.284, 12.131], [5.551, 10.845, 5.039], [5.435, 4.455, 5.429], [11.767, 12.173, 0.988], [6.802, 2.416, 8.161], [9.193, 4.863, 2.982], [13.598, 6.726, 3.974], [1.952, 4.305, 11.545], [6.481, 13.484, 0.233], [7.323, 5.728, 13.548], [12.913, 6.477, 7.744], [10.905, 10.138, 0.148], [2.254, 8.621, 8.045], [8.838, 10.918, 2.759], [5.203, 5.686, 9.12], [12.48, 13.186, 6.915], [5.595, 2.935, 11.602], [6.311, 0.58, 3.853], [7.134, 7.674, 3.85], [0.176, 2.724, 8.607], [4.815, 7.748, 3.6], [0.814, 11.558, 9.685], [6.891, 10.975, 10.51], [8.678, 7.857, 11.215], [10.695, 0.702, 3.528], [2.295, 6.387, 10.425], [10.162, 7.525, 5.092], [10.851, 6.831, 8.863], [2.561, 12.056, 5.929], [0.101, 1.069, 2.305], [8.67, 12.782, 6.582], [4.195, 9.689, 8.885], [1.712, 1.075, 12.418], [2.624, 1.719, 5.316], [13.045, 9.966, 6.047], [7.386, 8.272, 7.702], [8.745, 0.321, 10.583], [12.068, 9.916, 11.783], [10.473, 10.392, 8.572], [2.739, 4.031, 2.549], [9.222, 4.164, 10.556], [0.871, 7.936, 11.511], [3.623, 0.122, 1.855], [2.095, 5.492, 6.343], [10.936, 11.579, 10.547], [3.459, 11.232, 12.497], [8.955, 2.143, 0.299], [4.217, 13.447, 9.558], [0.908, 9.199, 1.502], [6.849, 9.51, 0.508], [7.634, 2.337, 4.676], [10.448, 2.755, 6.866]]}}, "structure_relaxed_by_dft": {"cubic_cell_side_angstrom": 13.657, "positions_angstrom": {"Ge": [[7.481, 2.414, 10.481], [3.207, 4.18, 4.748], [3.124, 11.392, 10.305], [2.008, 2.114, 2.685], [12.659, 7.534, 5.494], [10.17, 3.36, 12.798], [9.242, 0.973, 5.323], [9.038, 9.215, 9.682]], "Sb": [[1.367, 13.516, 7.913], [5.824, 12.943, 6.44], [5.129, 9.485, 1.316], [4.063, 0.25, 12.398], [9.438, 6.383, 1.66], [7.276, 3.36, 1.727], [12.966, 4.045, 10.82], [8.245, 12.255, 12.539], [7.185, 7.872, 12.022], [1.852, 7.38, 0.523], [4.526, 6.652, 6.863], [10.809, 11.624, 3.458], [11.414, 1.336, 8.361], [0.685, 0.062, 0.301], [7.943, 9.892, 5.286], [2.198, 9.742, 5.598], [9.223, 6.18, 6.95], [4.51, 3.242, 8.964]], "Se": [[4.18, 7.934, 13.114], [11.255, 5.186, 0.151], [12.81, 8.387, 2.052], [11.935, 1.956, 12.024], [5.454, 10.54, 5.534], [5.248, 4.223, 5.882], [11.039, 12.396, 1.007], [6.938, 2.751, 8.194], [9.081, 4.37, 3.267], [13.398, 6.578, 3.436], [1.764, 4.073, 11.634], [6.312, 12.883, 0.275], [7.305, 5.713, 0.407], [12.974, 5.868, 7.152], [11.265, 10.321, 13.527], [2.516, 8.619, 8.04], [8.303, 11.252, 3.101], [4.649, 5.8, 9.305], [12.696, 13.341, 6.796], [5.382, 2.971, 11.497], [5.858, 0.124, 3.994], [7.261, 7.593, 4.075], [13.526, 2.808, 8.605], [5.057, 7.701, 3.315], [0.96, 11.41, 9.336], [7.186, 10.42, 10.646], [9.767, 7.817, 11.442], [10.91, 0.543, 3.724], [1.846, 6.389, 10.791], [10.319, 7.641, 5.058], [11.214, 6.481, 8.591], [2.479, 12.317, 5.821], [13.618, 2.249, 1.578], [8.548, 12.856, 6.707], [4.296, 9.588, 9.204], [1.53, 1.123, 11.775], [1.906, 2.228, 5.079], [13.268, 9.781, 5.92], [7.712, 7.958, 8.145], [8.245, 0.198, 10.402], [12.671, 11.017, 11.785], [10.73, 10.461, 8.607], [3.349, 4.085, 2.384], [9.045, 4.153, 10.84], [0.398, 7.737, 12.083], [2.903, 0.092, 1.816], [2.217, 6.094, 5.759], [11.083, 12.002, 10.338], [3.037, 11.408, 12.656], [8.805, 1.833, 0.289], [4.479, 13.267, 9.829], [1.184, 9.597, 1.752], [7.616, 9.188, 0.55], [7.218, 1.969, 4.431], [10.265, 2.777, 6.484]]}}, "notes_on_the_results": {"why_null": "Values of r2scan_gap_ev and hse06_gap_ev that aren't known to be sound are left out."}, "run_times": ["the first learned potential's quench at 0.5 K/ps in LAMMPS, 4 melts to a run, 4 runs (400 atoms): 6,045 to 6,534 s each on 4 vCPUs (AMD EPYC).", "the second learned potential's quench at 0.5 K/ps in LAMMPS, 16 melts to a run: 5,256 s on 16 vCPUs (Intel Xeon).", "the second learned potential's quench of small cells in LAMMPS, 6 cells to a run: 135 s on 8 vCPUs (AMD EPYC).", "r²SCAN-D3 relaxation of the atoms in the DFT code, 6 cells to a run: 283 s on 16 vCPUs (AMD EPYC).", "HSE06 single point, 6 cells to a run: 305 s on 16 vCPUs (Intel Xeon).", "r²SCAN-D3 single point, 6 cells to a run: 111 s on 16 vCPUs (Intel Xeon)."]}